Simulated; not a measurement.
{"material": "Pm-3n Nb₃Sn(110) on C2/c Ta₂O₅(100)", "family": "metals on semiconductors and insulators", "design": {"substrate": "Ta2O5", "film": "Nb3Sn", "fit": 1}, "method": "One abrupt interface between two stoichiometric slabs in vacuum, at 0 K, with the film strained to the substrate. Indices are on the axes of each space group's standard setting. Each crystal was relaxed beforehand in r²SCAN+rVV10 in VASP. The learned potential PET-MAD ranked its faces and endings, and with D3 chose the arrangement, and but for magnetic metals and some other magnets set the film's thinning and inner displacements and each slab's far face, which DFT holds as they are. r²SCAN+rVV10 in our DFT code (PAW, 480 eV, dipole correction) relaxed up to 6 Å on each side of the interface, and the same atoms of each slab alone, for up to three pairs of endings. The values are those of the pair with the highest work of separation less the cost of its two cuts, which is the potential's less what the bare slabs gain in DFT. Band edges are those of the unstrained bulk crystals in HSE06, plus any spin–orbit shift from r²SCAN in VASP, lined up by the atoms' potentials in each slab's middle, and followed to the interface along any field there.", "check_against_measurements": {"summary": "The barriers were compared with published measurements on 249 pairs, whatever face was measured and with a pair's two barriers related by its measured gap, and were 0.45 eV off for electrons and 0.53 for holes (root mean square), with the largest misses on wide gaps. Their differences between two substrates under one metal beat predicting none, though for electrons only narrowly without the gaps of over 5 eV, but those between two metals on one substrate didn't: they were 0.44 eV off against 0.38, though 70% of those measured at 0.2 eV or more had the right sign. The works were compared with those of 62 pairs, mostly from liquid drops on ceramics or glass and then raised by 28% (the median by which the solid metals' calculated surface energies exceed their liquids' measured surface tensions), and were 0.76 J/m² too high on average, most of all on nitrides, SiC and diamond, and their differences were worse than predicting none (1.04 against 0.54 J/m²). The dipole is unchecked. Where two metals' barriers were calculated to differ by 0.65 eV or more, the measured difference was typically a third of that, so a ranking of metals is the calculation's, and may not hold in real contacts. The 25 electron barriers that were calculated at 0.6 eV or less, with 1.5 eV or more for holes, were 0.5 eV too low on average. About a fifth of the library was added after this comparison: most of its magnets, ordered alloys and semimetals, every crystal of over 24 atoms, and those with Pr, Nd or a noble gas. Eleven electron barriers with those metals, seven of them Cr's, were then 0.77 eV off, or 0.43 without Cr on BN, which was 2.2 eV too low. Three more were stopped unfinished.", "properties": {"electron barrier": {"bar": "missed, with an error in a change of substrate of 0.63 eV, against a bar of 0.40 and 1.31 for predicting no change", "least_change_taken_as_resolved": "0.65 eV"}, "hole barrier": {"bar": "missed, with an error in a change of substrate of 0.80 eV, against a bar of 0.40 and 1.71 for predicting no change", "least_change_taken_as_resolved": "0.8 eV"}}, "failed": {"a barrier's change between two metals on one substrate": "an error of 0.44 eV, against a bar of 0.40 and 0.38 for predicting no change", "work of separation": "an error in a change of 1.04 J/m², against a bar of 0.45 and 0.54 for predicting no change"}}, "known_limit": "Against measurements of liquid metals on crystals with a gap, this method's works of separation did worse than predicting no change. They are those of ideal, clean faces, and can be many times the measured ones, above all on diamond, SiC and nitrides. Our DFT code often warns that a k-mesh, which is shifted off Γ, lacks the crystal's symmetry. For 107 bulk crystals with that warning, the HSE06 gaps were within 0.1 eV of VASP's. Its effect on the slabs is untested.", "warnings": ["This is the B form of Ta₂O₅, which is made under pressure, and not the form of usual films.", "Nothing tests how far the two crystals would react in time, or whether this interface could be grown. Other faces, endings or oxygen contents can give very different values."], "caution": "Some of these results are doubtful; see the notes after them.", "substrate": {"formula": "Ta2O5", "space_group": "C2/c", "lattice_lengths_A": [12.798, 4.838, 5.511], "face": "(100)", "cells_in_the_ending": 1, "outer_planes_before_relaxing": "O₂, Ta₂ at 0.8 Å, O₂ at 1.2 Å, O₂ at 2.5 Å", "on_the_relaxed_bare_face": "each element's outermost atom lies at a depth of 0.0 Å for O and 0.9 Å for Ta", "hse06_gap_eV": 4.69, "r2scan_rvv10_gap_without_spin_orbit_coupling_eV": 3.68, "spin_orbit_coupling_included": true, "bare_ionisation_energy_eV": 8.86, "bare_electron_affinity_eV": 4.17}, "film": {"formula": "Nb3Sn", "space_group": "Pm-3n", "lattice_lengths_A": [5.291, 5.291, 5.291], "face": "(110)", "cells_in_the_ending": 1, "outer_planes_before_relaxing": "Nb₂, Nb₂ at 0.9 Å, Nb₂ at 1.9 Å, Sn₂ at 2.8 Å", "on_the_relaxed_bare_face": "each element's outermost atom lies at a depth of 0.0 Å for Nb and 2.7 Å for Sn", "note": "The lattice lengths are the unstrained crystal's, and the bare levels the strained film's.", "bare_work_function_eV": 3.75}, "fit": "2 cells of Nb₃Sn(110) on 3 of Ta₂O₅(100), with [001] along [001], in 80.0 Å² and 190 atoms; the film is strained by +4.2% and −3.0% in the plane and +0.1% along its normal", "values": {"electron_barrier_eV": 0.31, "hole_barrier_eV": 4.38, "work_of_separation_J_per_m2": 2.83, "shortest_distance_across_A": 2.12, "interface_dipole_eV": -0.73}, "standard_errors": {"electron_barrier_eV": 0.2, "hole_barrier_eV": 0.2, "interface_dipole_eV": 0.2}, "definitions": {"electron_barrier_eV": "The substrate's conduction edge less the Fermi level.", "hole_barrier_eV": "The Fermi level less the substrate's valence edge.", "work_of_separation_J_per_m2": "The energy to part the interface into two relaxed slabs, with the film still strained.", "shortest_distance_across_A": "The shortest distance between an atom of the substrate and one of the film.", "interface_dipole_eV": "How far joining raises the film's levels against the substrate's, from where a common vacuum level puts them.", "standard_errors": "Rough allowances for tied endings, a field in a slab, charge in r²SCAN's bands or a semimetal's gap on the k-mesh. They aren't statistical, and leave out the method's own error."}, "search": ["the learned potential PET-MAD, with D3's dispersion, relaxed 30 placings of 3 pairs of endings, and has a work of separation of 2.98 J/m² for this one", "Ta₂O₅ ends, before relaxing and in one cell of its face, in O₂, Ta₂ at 0.8 Å, O₂ at 1.2 Å, O₂ at 2.5 Å", "Nb₃Sn ends, before relaxing and in one cell of its face, in Nb₂, Nb₂ at 0.9 Å, Nb₂ at 1.9 Å, Sn₂ at 2.8 Å"], "other_endings": [], "bonding": "shortest distance across 2.12 Å (Nb–O, the film's atom first); contacts within 1.17 times their covalent radii and 0.7 Å of both atoms' shortest: Nb–O 20.0 per nm² at 2.12–2.31 Å, Nb–Ta 7.5 per nm² at 2.71–2.89 Å", "structure": {"cell_A": [[0.0, 5.511, 0.0], [-14.513, 0.0, 0.0], [0.0, 0.0, 46.08]], "symbols": "O O Ta Ta O O O O O O Ta Ta O O O O Ta Ta O O O O O O Ta Ta O O O O Ta Ta O O O O O O Ta Ta O O O O Ta Ta O O O O O O Ta Ta O O O O Ta Ta O O O O O O Ta Ta O O O O Ta Ta O O O O O O Ta Ta O O O O Ta Ta O O O O O O Ta Ta O O O O Ta Ta O O O O O O Ta Ta O O O O Ta Ta O O O O O O Ta Ta O O Sn Sn Nb Nb Nb Nb Nb Nb Sn Sn Nb Nb Nb Nb Nb Nb Sn Sn Nb Nb Nb Nb Nb Nb Sn Sn Nb Nb Nb Nb Nb Nb Sn Sn Nb Nb Nb Nb Nb Nb Sn Sn Nb Nb Nb Nb Nb Nb Sn Sn Nb Nb Nb Nb Nb Nb Sn Sn Nb Nb Nb Nb Nb Nb", "substrate_atoms": 126, "positions_from_the_learned_potential_A": [[-9.54, 5.14, 6.76], [-4.99, 2.39, 6.76], [-8.6, 3.65, 7.57], [-5.92, 0.89, 7.57], [-7.41, 2.12, 7.57], [-7.12, 4.88, 7.57], [-5.33, 0.99, 9.36], [-9.18, 3.74, 9.37], [-6.98, 2.86, 10.7], [-7.54, 0.11, 10.7], [-6.03, 1.34, 11.1], [-8.48, 4.09, 11.1], [-5.19, 5.05, 11.91], [-9.33, 2.29, 11.91], [-6.91, 1.22, 13.02], [-7.6, 3.98, 13.02], [-6.07, 4.94, 13.83], [-8.44, 2.19, 13.83], [-5.11, 3.41, 14.22], [-9.4, 0.66, 14.22], [-7.72, 2.55, 15.56], [-6.8, 5.3, 15.56], [-9.4, 4.44, 16.91], [-5.11, 1.68, 16.91], [-8.44, 2.91, 17.29], [-6.07, 0.15, 17.29], [-7.6, 1.12, 18.11], [-6.91, 3.88, 18.11], [-9.39, 2.72, 19.2], [-5.07, 5.48, 19.15], [-8.56, 1.04, 20.0], [-6.04, 3.74, 19.93], [-7.14, 5.34, 20.64], [-7.26, 2.56, 20.64], [-4.94, 4.1, 21.52], [-9.33, 1.33, 21.66], [-7.08, 1.53, 23.03], [-7.21, 4.17, 23.05], [-6.06, 0.07, 22.55], [-8.56, 2.74, 22.86], [-4.74, 2.99, 24.05], [-9.29, 1.37, 24.33], [-4.7, 5.14, 6.76], [-0.15, 2.39, 6.76], [-3.76, 3.65, 7.57], [-1.08, 0.89, 7.57], [-2.57, 2.12, 7.57], [-2.28, 4.88, 7.57], [-0.5, 0.99, 9.36], [-4.35, 3.74, 9.37], [-2.14, 2.86, 10.7], [-2.7, 0.11, 10.7], [-1.19, 1.34, 11.1], [-3.64, 4.09, 11.1], [-0.35, 5.05, 11.91], [-4.49, 2.29, 11.91], [-2.07, 1.22, 13.02], [-2.77, 3.98, 13.02], [-1.23, 4.94, 13.83], [-3.61, 2.19, 13.83], [-0.27, 3.41, 14.22], [-4.56, 0.66, 14.22], [-2.88, 2.55, 15.56], [-1.96, 5.3, 15.56], [-4.56, 4.44, 16.91], [-0.27, 1.68, 16.91], [-3.61, 2.91, 17.29], [-1.23, 0.15, 17.29], [-2.77, 1.12, 18.11], [-2.07, 3.88, 18.11], [-4.6, 2.73, 19.16], [-0.29, 5.47, 19.2], [-3.63, 0.98, 19.93], [-1.12, 3.79, 20.0], [-2.41, 5.32, 20.63], [-2.53, 2.59, 20.64], [-0.34, 4.08, 21.66], [-4.73, 1.34, 21.52], [-2.46, 1.42, 23.05], [-2.6, 4.29, 23.02], [-1.11, 5.49, 22.86], [-3.62, 2.83, 22.54], [-0.38, 4.12, 24.33], [-4.93, 0.24, 24.05], [-14.38, 5.14, 6.76], [-9.82, 2.39, 6.76], [-13.44, 3.65, 7.57], [-10.76, 0.89, 7.57], [-12.24, 2.12, 7.57], [-11.96, 4.88, 7.57], [-10.17, 0.99, 9.36], [-14.02, 3.74, 9.37], [-11.81, 2.86, 10.7], [-12.37, 0.11, 10.7], [-10.87, 1.34, 11.1], [-13.32, 4.09, 11.1], [-10.02, 5.05, 11.91], [-14.17, 2.29, 11.91], [-11.75, 1.22, 13.02], [-12.44, 3.98, 13.02], [-10.91, 4.94, 13.83], [-13.28, 2.19, 13.83], [-9.95, 3.41, 14.22], [-14.24, 0.66, 14.22], [-12.55, 2.55, 15.56], [-11.63, 5.3, 15.56], [-14.24, 4.44, 16.91], [-9.95, 1.68, 16.91], [-13.28, 2.91, 17.29], [-10.91, 0.15, 17.29], [-12.44, 1.12, 18.11], [-11.75, 3.88, 18.11], [-14.24, 2.7, 19.26], [-9.95, 5.46, 19.26], [-13.32, 1.01, 20.14], [-10.87, 3.76, 20.14], [-12.23, 5.07, 20.59], [-11.96, 2.31, 20.59], [-9.76, 3.85, 21.68], [-14.43, 1.09, 21.68], [-12.1, 1.2, 23.93], [-12.09, 3.95, 23.93], [-10.62, 5.35, 24.41], [-13.57, 2.59, 24.41], [-9.35, 3.78, 24.37], [-0.32, 1.03, 24.37], [-13.9, 2.35, 39.32], [-10.29, 5.11, 39.32], [-7.43, 5.11, 38.43], [-9.49, 2.35, 38.43], [-12.09, 3.73, 37.44], [-12.09, 0.97, 37.44], [-9.33, 5.11, 36.58], [-7.59, 2.35, 36.57], [-10.28, 2.35, 35.6], [-13.9, 5.11, 35.6], [-11.14, 5.11, 34.72], [-13.04, 2.35, 34.72], [-8.46, 3.73, 33.76], [-8.46, 0.98, 33.76], [-13.03, 5.11, 32.82], [-11.15, 2.35, 32.82], [-13.9, 2.35, 31.89], [-10.28, 5.11, 31.88], [-7.52, 5.11, 30.95], [-9.4, 2.35, 30.95], [-12.11, 3.78, 30.01], [-12.07, 1.02, 30.01], [-9.39, 5.18, 29.05], [-7.55, 2.31, 29.08], [-10.28, 2.45, 28.14], [-13.89, 5.2, 28.13], [-11.17, 5.27, 27.13], [-13.01, 2.5, 27.13], [-8.45, 3.9, 26.29], [-8.42, 1.04, 26.3], [-13.21, 5.31, 25.25], [-10.98, 2.56, 25.26], [-6.64, 2.35, 39.32], [-3.03, 5.11, 39.32], [-0.18, 5.11, 38.43], [-2.23, 2.35, 38.43], [-4.84, 3.73, 37.44], [-4.83, 0.97, 37.44], [-2.08, 5.11, 36.58], [-0.34, 2.35, 36.57], [-3.03, 2.35, 35.6], [-6.64, 5.11, 35.6], [-3.88, 5.11, 34.72], [-5.79, 2.35, 34.72], [-1.21, 3.73, 33.76], [-1.21, 0.98, 33.76], [-5.77, 5.11, 32.82], [-3.89, 2.35, 32.82], [-6.65, 2.35, 31.89], [-3.02, 5.11, 31.88], [-0.26, 5.11, 30.95], [-2.14, 2.35, 30.95], [-4.8, 3.66, 30.05], [-4.86, 0.91, 30.05], [-2.12, 5.07, 29.08], [-0.28, 2.42, 29.05], [-3.03, 2.25, 28.2], [-6.64, 5.01, 28.2], [-3.93, 4.91, 27.29], [-5.73, 2.15, 27.29], [-1.25, 3.79, 26.3], [-1.21, 1.14, 26.29], [-5.69, 4.34, 25.44], [-3.98, 1.59, 25.45]], "relaxed_positions_A": [[-9.54, 5.14, 6.76], [-4.99, 2.39, 6.76], [-8.6, 3.65, 7.57], [-5.92, 0.89, 7.57], [-7.41, 2.12, 7.57], [-7.12, 4.88, 7.57], [-5.33, 0.99, 9.36], [-9.18, 3.74, 9.37], [-6.98, 2.86, 10.7], [-7.54, 0.11, 10.7], [-6.03, 1.34, 11.1], [-8.48, 4.09, 11.1], [-5.19, 5.05, 11.91], [-9.33, 2.29, 11.91], [-6.91, 1.22, 13.02], [-7.6, 3.98, 13.02], [-6.07, 4.94, 13.83], [-8.44, 2.19, 13.83], [-5.11, 3.41, 14.22], [-9.4, 0.66, 14.22], [-7.72, 2.55, 15.56], [-6.8, 5.3, 15.56], [-9.4, 4.44, 16.91], [-5.11, 1.68, 16.91], [-8.44, 2.91, 17.29], [-6.07, 0.15, 17.29], [-7.6, 1.12, 18.11], [-6.91, 3.88, 18.11], [-9.38, 2.75, 19.19], [-5.11, 5.53, 19.14], [-8.56, 1.06, 20.03], [-6.02, 3.78, 19.95], [-7.17, 5.33, 20.64], [-7.21, 2.52, 20.54], [-4.94, 4.08, 21.54], [-9.34, 1.36, 21.68], [-7.1, 1.52, 23.02], [-7.22, 4.16, 23.08], [-6.07, 0.08, 22.58], [-8.59, 2.74, 22.95], [-4.73, 3.02, 24.08], [-9.31, 1.38, 24.36], [-4.7, 5.14, 6.76], [-0.15, 2.39, 6.76], [-3.76, 3.65, 7.57], [-1.08, 0.89, 7.57], [-2.57, 2.12, 7.57], [-2.28, 4.88, 7.57], [-0.5, 0.99, 9.36], [-4.35, 3.74, 9.37], [-2.14, 2.86, 10.7], [-2.7, 0.11, 10.7], [-1.19, 1.34, 11.1], [-3.64, 4.09, 11.1], [-0.35, 5.05, 11.91], [-4.49, 2.29, 11.91], [-2.07, 1.22, 13.02], [-2.77, 3.98, 13.02], [-1.23, 4.94, 13.83], [-3.61, 2.19, 13.83], [-0.27, 3.41, 14.22], [-4.56, 0.66, 14.22], [-2.88, 2.55, 15.56], [-1.96, 5.3, 15.56], [-4.56, 4.44, 16.91], [-0.27, 1.68, 16.91], [-3.61, 2.91, 17.29], [-1.23, 0.15, 17.29], [-2.77, 1.12, 18.11], [-2.07, 3.88, 18.11], [-4.57, 2.77, 19.14], [-0.29, 5.51, 19.19], [-3.65, 1.03, 19.95], [-1.12, 3.82, 20.03], [-2.47, 5.27, 20.54], [-2.5, 2.57, 20.64], [-0.34, 4.12, 21.68], [-4.73, 1.32, 21.54], [-2.46, 1.4, 23.08], [-2.57, 4.28, 23.02], [-1.09, 5.5, 22.95], [-3.61, 2.83, 22.58], [-0.37, 4.14, 24.36], [-4.95, 0.26, 24.08], [-14.38, 5.14, 6.76], [-9.82, 2.39, 6.76], [-13.44, 3.65, 7.57], [-10.76, 0.89, 7.57], [-12.24, 2.12, 7.57], [-11.96, 4.88, 7.57], [-10.17, 0.99, 9.36], [-14.02, 3.74, 9.37], [-11.81, 2.86, 10.7], [-12.37, 0.11, 10.7], [-10.87, 1.34, 11.1], [-13.32, 4.09, 11.1], [-10.02, 5.05, 11.91], [-14.17, 2.29, 11.91], [-11.75, 1.22, 13.02], [-12.44, 3.98, 13.02], [-10.91, 4.94, 13.83], [-13.28, 2.19, 13.83], [-9.95, 3.41, 14.22], [-14.24, 0.66, 14.22], [-12.55, 2.55, 15.56], [-11.63, 5.3, 15.56], [-14.24, 4.44, 16.91], [-9.95, 1.68, 16.91], [-13.28, 2.91, 17.29], [-10.91, 0.15, 17.29], [-12.44, 1.12, 18.11], [-11.75, 3.88, 18.11], [-14.23, 2.73, 19.24], [-9.95, 5.48, 19.24], [-13.34, 1.03, 20.17], [-10.85, 3.79, 20.17], [-12.24, 5.09, 20.57], [-11.95, 2.33, 20.57], [-9.79, 3.87, 21.72], [-14.4, 1.11, 21.72], [-12.1, 1.22, 23.99], [-12.09, 3.97, 23.99], [-10.6, 5.37, 24.48], [-13.58, 2.61, 24.48], [-9.37, 3.82, 24.43], [-0.31, 1.06, 24.43], [-13.9, 2.44, 39.4], [-10.29, 5.19, 39.4], [-7.44, 5.19, 38.51], [-9.49, 2.44, 38.51], [-12.1, 3.82, 37.52], [-12.09, 1.06, 37.52], [-9.34, 5.19, 36.65], [-7.6, 2.43, 36.65], [-10.29, 2.44, 35.68], [-13.9, 5.19, 35.68], [-11.14, 5.19, 34.8], [-13.05, 2.43, 34.8], [-8.47, 3.81, 33.83], [-8.47, 1.06, 33.83], [-13.03, 5.19, 32.89], [-11.15, 2.44, 32.89], [-13.91, 2.43, 31.96], [-10.28, 5.19, 31.96], [-7.52, 5.19, 31.03], [-9.4, 2.43, 31.03], [-12.1, 3.84, 30.09], [-12.08, 1.09, 30.09], [-9.39, 5.24, 29.11], [-7.54, 2.29, 29.14], [-10.28, 2.49, 28.21], [-13.9, 5.24, 28.21], [-11.18, 5.28, 27.2], [-13.01, 2.53, 27.2], [-8.47, 3.9, 26.37], [-8.44, 1.05, 26.37], [-13.17, 5.34, 25.35], [-11.01, 2.58, 25.35], [-6.64, 2.44, 39.4], [-3.04, 5.19, 39.4], [-0.18, 5.19, 38.51], [-2.23, 2.44, 38.51], [-4.84, 3.82, 37.52], [-4.84, 1.06, 37.52], [-2.08, 5.19, 36.65], [-0.34, 2.43, 36.65], [-3.03, 2.44, 35.68], [-6.65, 5.19, 35.68], [-3.89, 5.19, 34.8], [-5.79, 2.43, 34.8], [-1.21, 3.81, 33.83], [-1.21, 1.06, 33.83], [-5.78, 5.19, 32.89], [-3.9, 2.44, 32.89], [-6.65, 2.43, 31.96], [-3.02, 5.19, 31.96], [-0.27, 5.19, 31.03], [-2.15, 2.43, 31.03], [-4.79, 3.73, 30.11], [-4.88, 0.98, 30.11], [-2.13, 5.04, 29.14], [-0.28, 2.48, 29.11], [-3.04, 2.28, 28.25], [-6.64, 5.03, 28.25], [-3.93, 4.99, 27.34], [-5.74, 2.23, 27.34], [-1.23, 3.8, 26.37], [-1.2, 1.15, 26.37], [-5.69, 4.36, 25.48], [-3.98, 1.6, 25.48]], "largest_force_eV_per_A": 0.033}, "notes_on_the_results": {"warnings": ["The Fermi level has reached r²SCAN's own conduction band, whose carriers hold it back, so the barriers are less sure. The edges are read just behind the relaxed atoms.", "The joined cell has rearranged, moving an atom of O in Ta₂O₅ by 1.4 Å, and another search could end elsewhere.", "The crystals have begun to react or mix, and the values include that. These atoms have lost at least half of their shortest bonds to their own crystal, and are bonded to the other: 2 O of Ta₂O₅ (from Ta to Nb)."]}, "run_times": ["structure search with the learned potential PET-MAD and D3 (190 atoms): 796 s on 16 vCPUs (AMD EPYC).", "r²SCAN+rVV10 potentials and edges of a bulk crystal in our DFT code (14 atoms): 9 s on 16 vCPUs (Intel Xeon).", "HSE06 band edges of a bulk crystal in our DFT code (14 atoms): 10 s on 16 vCPUs (AMD EPYC).", "r²SCAN+rVV10 relaxation of a slab in our DFT code, 3 runs (64 to 190 atoms): 135 to 1,253 s each on 16 vCPUs (AMD EPYC).", "r²SCAN+rVV10 single point of a slab in our DFT code, 3 runs (64 to 190 atoms): 34 to 368 s each on 16 vCPUs (AMD EPYC, Intel Xeon)."]}